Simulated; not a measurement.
{"formula": "Ra3Ga2Ge4O14", "space_group": "P321", "property": "orbital make-up of the electronic states", "method": {"name": "r²SCAN, with Löwdin's projections of the states", "program": "our DFT code", "known_error": "In our tests on 61 crystals, our DFT code and VASP agreed within 0.05 eV on a centre and 1 point on a share nine times in ten, but another choice of orbitals often changes a share by 10 to 60% of itself, and typically moves a centre by 0.1 eV, or by 0.3 for an early metal's d and 0.7 for a metal's p."}, "notes": ["Our DFT code projects the states on free atoms' orbitals, made orthogonal by Löwdin's method, and our own script averages over energy, so counts and shares are approximate.", "A shell's centre is the mean energy of the middle 80% of its filled states, over all its element's atoms, and its marks are the means around their 10% and 90% points. Its count includes its share of the bonds, so a formally empty shell has one too.", "What a shell has below the lowest energy that is counted, as in the 2s bands of N, O and F, is left out, so its count can be short.", "Energies are from the valence-band top, and states are counted down to −12 eV, or −17 for Ga 4s and Ge 4s. A shell may have gaps between its marks, so its centre is a mean and needn't be a level. Weight in a distant band can pull a mark far out, and the centre too.", "The shares of the highest filled and the lowest empty state are means over any states that are degenerate with them. Those within 0.3 eV can differ, since a flatter band nearby can outweigh that state.", "The empty d shell of Ra is projected on for the shares, and not for the counts.", "The d shell of Ra is wide enough to take in part of the neighbours' states, so its weight in the filled states can be too high.", "The values leave out spin–orbit coupling.", "The remaining notes are on the crystal's structure and ground state.", "Nearly all the compounds of Ra from which the hull is built are copies of like elements' compounds, so a missing competing phase is likelier than usual.", "The gap in r²SCAN is typically 20 to 30% too narrow, by our tests.", "With spin–orbit coupling a gap in r²SCAN is usually too narrow, so it needn't be nearer the real one than the gap without."], "caution": "Some of these results are doubtful; see the notes after them.", "structure": {"cell": {"a": 8.75, "c": 5.043}, "sites": [["Ra", "3e", 0.4272, 0, 0], ["Ga", "2d", "1/3", "2/3", 0.5071], ["Ge", "1a", 0, 0, 0], ["Ge", "3f", 0.7552, 0, 0.5], ["O", "2d", "1/3", "2/3", 0.8567], ["O", "6g", 0.1, 0.8983, 0.7718], ["O", "6g", 0.1671, 0.7197, 0.3652]], "relaxed_in": "r²SCAN", "starting_structure": "a guess, made by putting other elements into another crystal's structure, with its cell estimated from like compounds, by learned potentials and a fit to DFT's volumes"}, "values": {"filled_shells": {"Ga 4s": {"electrons_per_atom": 0.5, "centre_eV": -5.96, "lower_mark_eV": -8.4, "upper_mark_eV": -3.2}, "Ga 4p": {"electrons_per_atom": 0.8, "centre_eV": -3.94, "lower_mark_eV": -8.1, "upper_mark_eV": -1.6}, "Ge 4s": {"electrons_per_atom": 0.6, "centre_eV": -8.05, "lower_mark_eV": -9.5, "upper_mark_eV": -5.7}, "Ge 4p": {"electrons_per_atom": 1.0, "centre_eV": -4.81, "lower_mark_eV": -7.0, "upper_mark_eV": -3.0}, "O 2p": {"electrons_per_atom": 5.1, "centre_eV": -2.73, "lower_mark_eV": -6.4, "upper_mark_eV": -0.9}}, "shares_within_0.3_eV_of_the_valence_band_top_percent": {"O 2p": 87, "Ra 6d": 2, "Ga 4p": 1, "the rest": 9}, "shares_within_0.3_eV_of_the_conduction_band_bottom_percent": {"Ge 4s": 22, "O 2p": 14, "Ga 4s": 6, "Ra 6d": 2, "Ga 4p": 1, "the rest": 54}, "shares_of_the_highest_filled_state_percent": {"O 2p": 89, "Ga 4p": 1, "Ra 6d": 1, "the rest": 9}, "shares_of_the_lowest_empty_state_percent": {"Ge 4s": 21, "O 2p": 12, "Ga 4s": 6, "Ra 6d": 2, "Ga 4p": 1, "the rest": 58}}, "ground_state": {"method": "r²SCAN", "program": "our DFT code", "energy_above_hull_meV_per_atom": 31, "magnetic_order": "none"}, "notes_on_the_results": {"notes": ["The rest of the states lies in shells that aren't named, such as most elements' outer s, or in no orbital, as between the atoms. At the conduction-band bottom it is so large that the named shells are a poor description. Most metals' empty p shells aren't projected on, so their neighbours' counts and shares take in part of that weight."]}, "run_times": {"this_property": ["Our DFT code, r²SCAN single point with density of states, 2 runs (23 atoms, 80 k-points, 704-point k-mesh for the density of states): 77 s to 1.7 min each on 16 vCPUs (Intel Xeon).", "Of these, the runs added for the analysis of the shells (methods run: r²SCAN) used 21 vCPU-minutes.", "Of these, the runs added for the analysis of the band edges (methods run: r²SCAN) used 27 vCPU-minutes.", "A calculation may also rest on runs that weren't added for it."]}}